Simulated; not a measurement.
{"material": "P6₃/mmc Pt₂Si₃(10-10) on P2₁/c Ba₂TiO₄(001)", "family": "metals on semiconductors and insulators", "design": {"substrate": "Ba2TiO4", "film": "Pt2Si3", "fit": 1}, "method": "One abrupt interface between two stoichiometric slabs in vacuum, at 0 K, with the film strained to the substrate. Indices are on the axes of each space group's standard setting. Each crystal was relaxed beforehand in r²SCAN+rVV10 in VASP. The learned potential PET-MAD ranked its faces and endings, and with D3 chose the arrangement, and but for magnetic metals and some other magnets set the film's thinning and inner displacements and each slab's far face, which DFT holds as they are. r²SCAN+rVV10 in our DFT code (PAW, 480 eV, dipole correction) relaxed up to 6 Å on each side of the interface, and the same atoms of each slab alone, for up to three pairs of endings. The values are those of the pair with the highest work of separation less the cost of its two cuts, which is the potential's less what the bare slabs gain in DFT. Band edges are those of the unstrained bulk crystals in HSE06, plus any spin–orbit shift from r²SCAN in VASP, lined up by the atoms' potentials in each slab's middle, and followed to the interface along any field there.", "check_against_measurements": {"summary": "The barriers were compared with published measurements on 249 pairs, whatever face was measured and with a pair's two barriers related by its measured gap, and were 0.45 eV off for electrons and 0.53 for holes (root mean square), with the largest misses on wide gaps. Their differences between two substrates under one metal beat predicting none, though for electrons only narrowly without the gaps of over 5 eV, but those between two metals on one substrate didn't: they were 0.44 eV off against 0.38, though 70% of those measured at 0.2 eV or more had the right sign. The works were compared with those of 62 pairs, mostly from liquid drops on ceramics or glass and then raised by 28% (the median by which the solid metals' calculated surface energies exceed their liquids' measured surface tensions), and were 0.76 J/m² too high on average, most of all on nitrides, SiC and diamond, and their differences were worse than predicting none (1.04 against 0.54 J/m²). The dipole is unchecked. Where two metals' barriers were calculated to differ by 0.65 eV or more, the measured difference was typically a third of that, so a ranking of metals is the calculation's, and may not hold in real contacts. The 25 electron barriers that were calculated at 0.6 eV or less, with 1.5 eV or more for holes, were 0.5 eV too low on average. About a fifth of the library was added after this comparison: most of its magnets, ordered alloys and semimetals, every crystal of over 24 atoms, and those with Pr, Nd or a noble gas. Eleven electron barriers with those metals, seven of them Cr's, were then 0.77 eV off, or 0.43 without Cr on BN, which was 2.2 eV too low. Three more were stopped unfinished.", "properties": {"electron barrier": {"bar": "missed, with an error in a change of substrate of 0.63 eV, against a bar of 0.40 and 1.31 for predicting no change", "least_change_taken_as_resolved": "0.65 eV"}, "hole barrier": {"bar": "missed, with an error in a change of substrate of 0.80 eV, against a bar of 0.40 and 1.71 for predicting no change", "least_change_taken_as_resolved": "0.8 eV"}}, "failed": {"a barrier's change between two metals on one substrate": "an error of 0.44 eV, against a bar of 0.40 and 0.38 for predicting no change", "work of separation": "an error in a change of 1.04 J/m², against a bar of 0.45 and 0.54 for predicting no change"}}, "known_limit": "Against measurements of liquid metals on crystals with a gap, this method's works of separation did worse than predicting no change. They are those of ideal, clean faces, and can be many times the measured ones, above all on diamond, SiC and nitrides.", "warnings": ["Only those faces of Ba₂TiO₄ that have small cells were tried, so it may have one of lower energy.", "Nothing tests how far the two crystals would react in time, or whether this interface could be grown. Other faces, endings or oxygen contents can give very different values."], "caution": "Some of these results are doubtful; see the notes after them.", "substrate": {"formula": "Ba2TiO4", "space_group": "P2_1/c", "lattice_lengths_A": [6.095, 7.654, 11.82], "face": "(001)", "cells_in_the_ending": 1, "outer_planes_before_relaxing": "BaO, O at 0.6 Å, BaTiO₂ at 1.3 Å, BaTiO₂ at 2.9 Å", "on_the_relaxed_bare_face": "each element's outermost atom lies at a depth of 0.0 Å for Ba, 0.4 Å for O and 1.1 Å for Ti", "hse06_gap_eV": 5.76, "r2scan_rvv10_gap_without_spin_orbit_coupling_eV": 4.77, "spin_orbit_coupling_included": true, "bare_ionisation_energy_eV": 5.33, "bare_electron_affinity_eV": -0.44}, "film": {"formula": "Pt2Si3", "space_group": "P6_3/mmc", "lattice_lengths_A": [3.903, 3.903, 12.003], "face": "(10-10)", "cells_in_the_ending": 1, "outer_planes_before_relaxing": "Si, Pt₂Si₂ at 1.1 Å, Pt₂Si₂ at 2.3 Å (the cut goes through a plane of Si₂, and leaves it partly filled, with Si)", "on_the_relaxed_bare_face": "each element's outermost atom lies at a depth of 0.0 Å for Si and 0.9 Å for Pt", "note": "The lattice lengths are the unstrained crystal's, and the bare levels the strained film's.", "bare_work_function_eV": 4.98}, "fit": "2 cells of Pt₂Si₃(10-10) on 2 of Ba₂TiO₄(001), with [1-210] along [010], in 93.3 Å² and 192 atoms; the film is strained by +1.6% and −1.9% in the plane and +0.7% along its normal", "values": {"electron_barrier_eV": 2.97, "hole_barrier_eV": 2.8, "work_of_separation_J_per_m2": 1.06, "shortest_distance_across_A": 1.65, "interface_dipole_eV": 2.45}, "standard_errors": {}, "definitions": {"electron_barrier_eV": "The substrate's conduction edge less the Fermi level.", "hole_barrier_eV": "The Fermi level less the substrate's valence edge.", "work_of_separation_J_per_m2": "The energy to part the interface into two relaxed slabs, with the film still strained.", "shortest_distance_across_A": "The shortest distance between an atom of the substrate and one of the film.", "interface_dipole_eV": "How far joining raises the film's levels against the substrate's, from where a common vacuum level puts them."}, "search": ["the learned potential PET-MAD, with D3's dispersion, relaxed 32 placings, and has a work of separation of 1.05 J/m² for this one", "Ba₂TiO₄ ends, before relaxing and in one cell of its face, in BaO, O at 0.6 Å, BaTiO₂ at 1.3 Å, BaTiO₂ at 2.9 Å", "Pt₂Si₃ ends, before relaxing and in one cell of its face, in Si, Pt₂Si₂ at 1.1 Å, Pt₂Si₂ at 2.3 Å (the cut goes through a plane of Si₂, and leaves it partly filled, with Si)"], "other_endings": [], "bonding": "shortest distance across 1.65 Å (Si–O, the film's atom first); contacts within 1.17 times their covalent radii and 0.7 Å of both atoms' shortest: Si–O 2.1 per nm² at 1.65–1.70 Å, Si–Ba 6.4 per nm² at 3.28–3.55 Å, Pt–Ba 3.2 per nm² at 3.80–3.98 Å", "structure": {"cell_A": [[0.0, 7.654, 0.0], [-12.191, 0.0, 0.0], [0.0, 0.0, 48.0]], "symbols": "Ba O O Ti Ba O O O O Ba Ti O O Ba Ba O O Ti Ba O O O O Ba Ti O O Ba Ba O O Ti Ba O O O O Ba Ti O O Ba Ba O O Ti Ba O O O O Ba Ti O O Ba Ba O O Ti Ba O O O O Ba Ti O O Ba Ba O O Ti Ba O O O O Ba Ti O O Ba Ba O O Ti Ba O O O O Ba Ti O O Ba Ba O O Ti Ba O O O O Ba Ti O O Ba Si Pt Pt Si Si Pt Pt Si Si Si Si Pt Pt Si Si Pt Pt Si Si Si Si Pt Pt Si Si Pt Pt Si Si Si Si Pt Pt Si Si Pt Pt Si Si Si Si Pt Pt Si Si Pt Pt Si Si Si Si Pt Pt Si Si Pt Pt Si Si Si Si Pt Pt Si Si Pt Pt Si Si Si Si Pt Pt Si Si Pt Pt Si Si Si", "substrate_atoms": 112, "positions_from_the_learned_potential_A": [[-12.12, 3.53, 6.81], [-1.58, 1.7, 7.21], [-4.59, 1.34, 7.33], [-3.14, 2.2, 7.95], [-3.24, 6.55, 8.02], [-0.65, 5.92, 7.89], [-3.5, 4.0, 7.82], [-12.19, 3.62, 9.49], [-2.96, 1.5, 9.64], [-0.22, 1.07, 9.48], [-0.32, 5.39, 9.57], [-4.91, 6.27, 10.14], [-1.76, 5.86, 10.6], [-3.6, 3.82, 10.87], [-3.36, 0.0, 11.94], [-5.16, 2.03, 12.06], [-2.0, 2.49, 12.57], [-0.47, 1.69, 13.15], [-0.64, 5.03, 13.23], [-4.05, 5.21, 13.25], [-0.75, 7.57, 13.31], [-3.47, 0.08, 14.73], [-0.17, 2.44, 14.79], [-3.58, 2.62, 14.81], [-3.75, 5.97, 14.89], [-2.21, 5.17, 15.47], [-5.16, 5.62, 15.98], [-0.86, 7.65, 16.1], [-0.63, 3.82, 17.18], [-2.42, 1.79, 17.3], [-5.37, 1.34, 17.81], [-3.83, 2.14, 18.39], [-4.0, 6.45, 18.47], [-1.32, 6.27, 18.49], [-4.11, 3.91, 18.55], [-0.73, 3.74, 19.97], [-3.53, 1.38, 20.03], [-0.84, 1.21, 20.05], [-1.01, 5.51, 20.13], [-5.57, 6.31, 20.71], [-2.42, 5.86, 21.22], [-4.22, 3.83, 21.34], [-3.95, 7.58, 22.4], [-5.68, 1.84, 22.53], [-2.68, 2.61, 23.16], [-1.16, 1.73, 23.68], [-1.05, 5.06, 23.79], [-4.94, 5.61, 24.15], [-1.61, 7.65, 23.9], [-4.77, 7.6, 26.58], [-0.82, 2.39, 25.33], [-4.25, 2.41, 25.35], [-4.36, 5.86, 25.8], [-2.66, 5.62, 25.74], [-5.04, 4.39, 26.77], [-1.1, 7.6, 26.58], [-6.02, 3.53, 6.81], [-7.68, 1.7, 7.21], [-10.68, 1.34, 7.33], [-9.23, 2.2, 7.95], [-9.34, 6.55, 8.02], [-6.74, 5.92, 7.89], [-9.59, 4.0, 7.82], [-6.09, 3.62, 9.49], [-9.06, 1.5, 9.64], [-6.31, 1.07, 9.48], [-6.41, 5.39, 9.57], [-11.01, 6.27, 10.14], [-7.85, 5.86, 10.6], [-9.69, 3.82, 10.87], [-9.46, 0.0, 11.94], [-11.25, 2.03, 12.06], [-8.1, 2.49, 12.57], [-6.57, 1.69, 13.15], [-6.73, 5.03, 13.23], [-10.15, 5.21, 13.25], [-6.85, 7.57, 13.31], [-9.56, 0.08, 14.73], [-6.26, 2.44, 14.79], [-9.67, 2.62, 14.81], [-9.84, 5.97, 14.89], [-8.31, 5.17, 15.47], [-11.25, 5.62, 15.98], [-6.95, 7.65, 16.1], [-6.72, 3.82, 17.18], [-8.52, 1.79, 17.3], [-11.46, 1.34, 17.81], [-9.93, 2.14, 18.39], [-10.1, 6.45, 18.47], [-7.41, 6.27, 18.49], [-10.21, 3.91, 18.55], [-6.83, 3.74, 19.97], [-9.62, 1.38, 20.03], [-6.94, 1.21, 20.05], [-7.11, 5.51, 20.13], [-11.67, 6.31, 20.71], [-8.52, 5.86, 21.22], [-10.31, 3.83, 21.34], [-10.08, 0.16, 22.42], [-12.04, 2.02, 22.45], [-8.54, 2.55, 22.77], [-7.19, 1.65, 23.55], [-7.62, 4.98, 23.83], [-10.55, 5.59, 23.7], [-7.72, 7.6, 23.89], [-10.48, 0.34, 25.72], [-6.81, 2.35, 25.16], [-10.92, 3.06, 26.69], [-10.43, 6.19, 25.44], [-8.89, 5.49, 26.07], [-11.89, 5.42, 26.16], [-7.79, 0.25, 26.54], [-10.86, 0.2, 41.19], [-9.49, 5.94, 40.44], [-0.05, 5.94, 40.45], [-2.46, 5.94, 40.43], [-7.08, 5.94, 40.43], [-6.15, 4.03, 39.31], [-3.38, 4.02, 39.31], [-0.96, 4.03, 39.32], [-8.57, 4.02, 39.32], [-10.86, 5.95, 38.21], [-4.77, 5.94, 38.26], [-9.49, 0.18, 37.09], [-0.04, 0.23, 37.1], [-2.49, 0.18, 37.1], [-7.04, 0.23, 37.1], [-6.13, 5.98, 35.96], [-3.39, 5.9, 35.95], [-0.94, 5.96, 35.96], [-8.58, 5.92, 35.95], [-10.86, 0.2, 34.87], [-4.77, 0.2, 34.8], [-9.49, 5.94, 33.71], [-0.03, 5.95, 33.72], [-2.48, 5.93, 33.72], [-7.04, 5.95, 33.73], [-6.13, 4.04, 32.58], [-3.4, 3.99, 32.58], [-0.96, 4.03, 32.6], [-8.57, 4.03, 32.58], [-10.87, 5.93, 31.42], [-4.74, 5.95, 31.51], [-9.49, 0.2, 30.41], [-0.04, 0.2, 30.4], [-2.45, 0.24, 30.35], [-7.1, 0.26, 30.39], [-6.12, 6.01, 29.4], [-3.39, 5.93, 29.35], [-1.0, 5.88, 29.4], [-8.52, 5.93, 29.32], [-4.81, 4.09, 28.4], [-10.86, 4.02, 41.19], [-9.49, 2.11, 40.44], [-0.05, 2.11, 40.45], [-2.46, 2.11, 40.43], [-7.08, 2.11, 40.43], [-6.15, 0.2, 39.31], [-3.38, 0.19, 39.31], [-0.96, 0.2, 39.32], [-8.57, 0.2, 39.32], [-10.86, 2.12, 38.21], [-4.77, 2.11, 38.26], [-9.49, 4.0, 37.09], [-0.04, 4.06, 37.1], [-2.49, 4.01, 37.1], [-7.04, 4.05, 37.1], [-6.13, 2.16, 35.96], [-3.39, 2.08, 35.95], [-0.94, 2.14, 35.96], [-8.58, 2.1, 35.95], [-10.86, 4.03, 34.87], [-4.77, 4.03, 34.8], [-9.49, 2.11, 33.71], [-0.03, 2.12, 33.72], [-2.47, 2.1, 33.73], [-7.05, 2.14, 33.73], [-6.13, 0.24, 32.6], [-3.39, 0.2, 32.57], [-0.95, 0.2, 32.59], [-8.57, 0.2, 32.6], [-10.84, 2.09, 31.43], [-4.72, 2.11, 31.43], [-9.48, 4.02, 30.37], [-0.03, 3.98, 30.42], [-2.45, 3.96, 30.36], [-7.06, 4.01, 30.34], [-6.09, 2.11, 29.27], [-3.38, 2.1, 29.13], [-0.98, 2.12, 29.21], [-8.52, 2.13, 29.23], [-4.67, 0.16, 28.28]], "relaxed_positions_A": [[-12.12, 3.53, 6.81], [-1.58, 1.7, 7.21], [-4.59, 1.34, 7.33], [-3.14, 2.2, 7.95], [-3.24, 6.55, 8.02], [-0.65, 5.92, 7.89], [-3.5, 4.0, 7.82], [-12.19, 3.62, 9.49], [-2.96, 1.5, 9.64], [-0.22, 1.07, 9.48], [-0.32, 5.39, 9.57], [-4.91, 6.27, 10.14], [-1.76, 5.86, 10.6], [-3.6, 3.82, 10.87], [-3.36, 0.0, 11.94], [-5.16, 2.03, 12.06], [-2.0, 2.49, 12.57], [-0.47, 1.69, 13.15], [-0.64, 5.03, 13.23], [-4.05, 5.21, 13.25], [-0.75, 7.57, 13.31], [-3.47, 0.08, 14.73], [-0.17, 2.44, 14.79], [-3.58, 2.62, 14.81], [-3.75, 5.97, 14.89], [-2.21, 5.17, 15.47], [-5.16, 5.62, 15.98], [-0.86, 7.65, 16.1], [-0.63, 3.82, 17.18], [-2.42, 1.79, 17.3], [-5.37, 1.34, 17.81], [-3.83, 2.14, 18.39], [-4.0, 6.45, 18.47], [-1.32, 6.27, 18.49], [-4.11, 3.91, 18.55], [-0.73, 3.74, 19.97], [-3.53, 1.38, 20.03], [-0.84, 1.21, 20.05], [-1.01, 5.51, 20.13], [-5.57, 6.31, 20.71], [-2.42, 5.86, 21.22], [-4.22, 3.83, 21.34], [-3.96, 7.57, 22.39], [-5.65, 1.85, 22.54], [-2.67, 2.63, 23.15], [-1.14, 1.74, 23.65], [-1.05, 5.06, 23.74], [-4.95, 5.59, 24.17], [-1.6, 7.65, 23.86], [-4.78, 7.61, 26.61], [-0.8, 2.37, 25.31], [-4.22, 2.41, 25.31], [-4.35, 5.86, 25.81], [-2.65, 5.64, 25.7], [-4.99, 4.35, 26.79], [-1.04, 7.58, 26.54], [-6.02, 3.53, 6.81], [-7.68, 1.7, 7.21], [-10.68, 1.34, 7.33], [-9.23, 2.2, 7.95], [-9.34, 6.55, 8.02], [-6.74, 5.92, 7.89], [-9.59, 4.0, 7.82], [-6.09, 3.62, 9.49], [-9.06, 1.5, 9.64], [-6.31, 1.07, 9.48], [-6.41, 5.39, 9.57], [-11.01, 6.27, 10.14], [-7.85, 5.86, 10.6], [-9.69, 3.82, 10.87], [-9.46, 0.0, 11.94], [-11.25, 2.03, 12.06], [-8.1, 2.49, 12.57], [-6.57, 1.69, 13.15], [-6.73, 5.03, 13.23], [-10.15, 5.21, 13.25], [-6.85, 7.57, 13.31], [-9.56, 0.08, 14.73], [-6.26, 2.44, 14.79], [-9.67, 2.62, 14.81], [-9.84, 5.97, 14.89], [-8.31, 5.17, 15.47], [-11.25, 5.62, 15.98], [-6.95, 7.65, 16.1], [-6.72, 3.82, 17.18], [-8.52, 1.79, 17.3], [-11.46, 1.34, 17.81], [-9.93, 2.14, 18.39], [-10.1, 6.45, 18.47], [-7.41, 6.27, 18.49], [-10.21, 3.91, 18.55], [-6.83, 3.74, 19.97], [-9.62, 1.38, 20.03], [-6.94, 1.21, 20.05], [-7.11, 5.51, 20.13], [-11.67, 6.31, 20.71], [-8.52, 5.86, 21.22], [-10.31, 3.83, 21.34], [-10.06, 0.16, 22.41], [-12.02, 2.01, 22.43], [-8.53, 2.54, 22.78], [-7.17, 1.65, 23.55], [-7.61, 4.97, 23.8], [-10.54, 5.56, 23.65], [-7.69, 7.6, 23.86], [-10.47, 0.3, 25.68], [-6.78, 2.34, 25.16], [-10.91, 3.06, 26.65], [-10.42, 6.14, 25.38], [-8.9, 5.43, 26.01], [-11.89, 5.39, 26.1], [-7.82, 0.24, 26.51], [-10.87, 0.2, 41.26], [-9.5, 5.94, 40.51], [-0.06, 5.94, 40.52], [-2.47, 5.94, 40.49], [-7.09, 5.94, 40.5], [-6.16, 4.03, 39.38], [-3.39, 4.02, 39.37], [-0.97, 4.03, 39.39], [-8.58, 4.02, 39.38], [-10.87, 5.95, 38.28], [-4.78, 5.94, 38.33], [-9.5, 0.18, 37.16], [-0.05, 0.23, 37.17], [-2.5, 0.18, 37.16], [-7.05, 0.23, 37.17], [-6.14, 5.98, 36.02], [-3.4, 5.9, 36.02], [-0.96, 5.96, 36.02], [-8.59, 5.93, 36.02], [-10.87, 0.2, 34.93], [-4.78, 0.2, 34.86], [-9.49, 5.92, 33.76], [-0.04, 5.97, 33.77], [-2.48, 5.93, 33.79], [-7.06, 5.96, 33.79], [-6.14, 4.05, 32.65], [-3.41, 3.99, 32.65], [-0.97, 4.05, 32.62], [-8.58, 4.02, 32.61], [-10.9, 5.94, 31.41], [-4.75, 5.95, 31.52], [-9.52, 0.2, 30.41], [-0.06, 0.22, 30.42], [-2.47, 0.24, 30.41], [-7.12, 0.26, 30.43], [-6.15, 6.0, 29.43], [-3.41, 5.94, 29.39], [-1.03, 5.9, 29.36], [-8.54, 5.93, 29.27], [-4.82, 4.09, 28.41], [-10.87, 4.02, 41.26], [-9.5, 2.11, 40.51], [-0.06, 2.11, 40.52], [-2.47, 2.11, 40.49], [-7.09, 2.11, 40.5], [-6.16, 0.2, 39.38], [-3.39, 0.19, 39.37], [-0.97, 0.2, 39.39], [-8.58, 0.2, 39.38], [-10.87, 2.12, 38.28], [-4.78, 2.11, 38.33], [-9.5, 4.01, 37.16], [-0.05, 4.06, 37.17], [-2.5, 4.01, 37.16], [-7.05, 4.05, 37.17], [-6.14, 2.16, 36.02], [-3.4, 2.08, 36.02], [-0.96, 2.14, 36.02], [-8.59, 2.1, 36.02], [-10.87, 4.03, 34.93], [-4.78, 4.03, 34.86], [-9.5, 2.09, 33.75], [-0.04, 2.14, 33.77], [-2.47, 2.1, 33.8], [-7.06, 2.14, 33.8], [-6.14, 0.24, 32.67], [-3.42, 0.2, 32.66], [-0.97, 0.22, 32.62], [-8.59, 0.19, 32.6], [-10.86, 2.11, 31.4], [-4.71, 2.11, 31.45], [-9.51, 4.03, 30.42], [-0.04, 4.0, 30.44], [-2.47, 3.96, 30.4], [-7.09, 4.02, 30.4], [-6.13, 2.12, 29.34], [-3.42, 2.09, 29.2], [-1.01, 2.14, 29.15], [-8.57, 2.15, 29.17], [-4.68, 0.15, 28.29]], "largest_force_eV_per_A": 0.067}, "notes_on_the_results": {"warnings": ["The joined cell has rearranged, moving an atom of O in Ba₂TiO₄ by 1.6 Å, and another search could end elsewhere."]}, "run_times": ["structure search with the learned potential PET-MAD and D3 (192 atoms): 513 s on 16 vCPUs (AMD EPYC).", "r²SCAN+rVV10 potentials and edges of a bulk crystal in our DFT code (28 atoms): 15 s on 16 vCPUs (AMD EPYC).", "HSE06 band edges of a bulk crystal in our DFT code (28 atoms): 9 s on 60 vCPUs (AMD EPYC).", "r²SCAN+rVV10 relaxation of a slab in our DFT code, 3 runs (80 to 192 atoms): 64 to 901 s each on 16 vCPUs (AMD EPYC, Intel Xeon).", "r²SCAN+rVV10 single point of a slab in our DFT code (192 atoms): 380 s on 60 vCPUs (AMD EPYC).", "r²SCAN+rVV10 single point of a slab in our DFT code, 2 runs (80 to 112 atoms): 68 to 138 s each on 16 vCPUs (AMD EPYC)."]}